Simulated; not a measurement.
{"title": "Diffusion of Ge through MoP, as an interstitial", "series": ["Ge in conducting borides, oxides and phosphides, between the sites", "Guests in MoP, between the sites"], "method": "Plane-wave PAW DFT in our DFT code, in a neutral periodic cell of the ideal crystal, of fixed size, at 0 K, with no zero-point energy or spin–orbit coupling. The learned potential PET-OMat-S 1.0 proposed starting structures, and gives none of the values. r²SCAN relaxed them with quicker settings: a 2×2×2 k-mesh, a smearing of 0.2 eV, coarser grids, larger cores for a host's late metals, and plane waves that fade out around 390 eV. r²SCAN's energies are single points at those structures, on a 5×5×5 mesh (interpolated from a coarser one) with that cutoff at 450 eV and a search for lower electronic and magnetic states, and are extrapolated from a smearing of 0.1 eV to none. PBEsol, RPBE and optB86b-vdW gave single points on the coarse mesh, with spin only where r²SCAN has moments and with those structures stretched to each one's own lattice, and take r²SCAN's correction for the mesh.", "search": "The potential found 11 forms and tried 56 paths between them. r²SCAN then made 13 relaxations, screened the saddles that could matter by single points, and made 3 climbing-image elastic bands, from bent starts. No saddle's vibrations were calculated. The search lets the guest push out a host atom that stays near, but adds no other defect to the ideal crystal. This is diffusion through the perfect lattice, while in a real film grain boundaries are often much faster.", "definitions": "The migration barrier is the highest saddle of the lowest path found on which the guest can travel without end, over the defect's lowest form. The highest saddle over the guest's own element is the solution energy plus the barrier. The guest comes from diamond-cubic Ge. A relaxation volume is by how much the defect would swell the crystal at a fixed shape (which the bulk modulus also assumes), and directions are on the conventional cell's three axes.", "known_errors": "Interstitials' barriers in compounds haven't been checked against measurements. In tests, a final mesh 1.6 times as dense moved 9 barriers by 0.01 eV on average (0.4% of their size, and 0.03 eV at most), and 21 vacancies' formation energies by 0.03 eV on average (1.4% of their size, and 0.13 eV at most). Cells of twice the size moved 14 barriers by 0.09 eV on average (3.0% of their size, and 0.39 eV at most), and 12 vacancies' formation energies by 0.07 eV on average (2.3% of their size, and 0.29 eV at most). VASP in our DFT code's place moved 7 barriers by 0.01 eV on average (0.3% of their size, and 0.02 eV at most), and 4 vacancies' formation energies by 0.01 eV on average (0.3% of their size, and 0.02 eV at most). The search can miss a lower path or form. Of 53 routes that a test searched again, twice as hard and with other potentials, 4 ended with a saddle or a resting form over 0.1 eV lower, and 2 with one that much higher, by up to 23% of the barrier. ", "host": {"name": "MoP", "structure": "WC type", "space_group": "P-6m2 (187)", "r²SCAN lattice constants, Å": [3.236, 3.236, 3.181], "r²SCAN bulk modulus, GPa": 233, "supercell": "128 sites, at least 12.73 Å from their images", "formation energy, eV per atom": {"r²SCAN": -0.71, "PBEsol": -0.76, "RPBE": -0.63, "optB86b-vdW": -0.69}, "r²SCAN mean Bader charges, e": {"Mo": 0.81, "P": -0.81}, "r²SCAN chemical potentials, in eV from the pure elements'": {"Mo-rich": {"Mo": 0.0, "P": -1.41}, "P-rich": {"Mo": -1.41, "P": 0.0}}}, "values": {"migration barrier, eV": {"r²SCAN": 1.39, "PBEsol": 1.43, "RPBE": 1.5, "optB86b-vdW": 1.49}, "solution energy, eV": {"r²SCAN": 5.96, "PBEsol": 5.72, "RPBE": 5.61, "optB86b-vdW": 5.72}, "highest saddle over the guest's own element, eV": {"r²SCAN": 7.35, "PBEsol": 7.16, "RPBE": 7.11, "optB86b-vdW": 7.2}, "directions": "That barrier is for travel within the (0 0 1) plane or any equivalent.", "migration barrier in all three dimensions, eV": {"r²SCAN": 1.45, "PBEsol": 1.52, "RPBE": 1.53, "optB86b-vdW": 1.5}, "with the guest never resting on a host atom's site": {"lowest such form over the lowest of all, eV": {"r²SCAN": 0.82, "PBEsol": 0.95, "RPBE": 1.06, "optB86b-vdW": 0.99}, "migration barrier from that form, eV": {"r²SCAN": 0.63, "PBEsol": 0.57, "RPBE": 0.47, "optB86b-vdW": 0.5}}, "agreement": "r²SCAN, PBEsol, RPBE and optB86b-vdW put the migration barrier from 1.39 to 1.50 eV, a spread of 8% of r²SCAN's value."}, "rates": {"about": "Each is log₁₀ of a rate in s⁻¹, as ν exp(−E/kT) with that functional's energy. ν is 3.4 THz, the frequency in a sine-shaped well of the limiting hop's r²SCAN height, length and mass. That leaves out the entropy and the number of equivalent hops, which can add two or more decades, and an error of 0.1 eV is 0.75 decades at 400 °C.", "one interstitial's passages over the highest saddle": {"100 °C": {"r²SCAN": -6.2, "PBEsol": -6.8, "RPBE": -7.8, "optB86b-vdW": -7.6}, "400 °C": {"r²SCAN": 2.1, "PBEsol": 1.8, "RPBE": 1.3, "optB86b-vdW": 1.4}, "800 °C": {"r²SCAN": 6.0, "PBEsol": 5.8, "RPBE": 5.5, "optB86b-vdW": 5.5}}}, "the lowest form, in r²SCAN": {"form": "The guest is on a site of P, 0.04 Å from its centre. An atom of P (2.5 Å from the guest) lies off the sites, 2.2 Å from an atom of Mo.", "guest's nearest atoms' distances, Å": {"P": [2.47, 3.16, 3.18, 3.21, 3.21], "Mo": [2.49, 2.5, 2.54, 2.54, 2.65, 2.65]}, "guest's Bader charge, e": -0.24, "guest's Bader volume, Å³": 14.7, "guest's moment, μB": 0.0, "relaxation volume, Å³": 20.7, "atoms around the guest (x y z from it, Å)": "P 1.65 -0.95 1.58; Mo -1.63 0.94 1.62; Mo -1.64 0.95 -1.63; Mo 1.71 0.95 -1.62; Mo 0.03 -1.95 -1.62; Mo 1.69 1.25 1.61; Mo -0.24 -2.09 1.61; P 0.04 -0.02 -3.16; P -0.02 0.01 3.18; P -1.59 2.79 -0.01; P -3.21 -0.02 -0.01; P 1.65 -2.88 -0.02; P 3.32 0.01 -0.02; P 1.66 2.88 -0.09; P -1.67 -2.88 -0.09"}, "the highest saddle, in r²SCAN": {"on a hop in which": "an atom of P moves 1.75 Å and the guest moves 1.72 Å", "guest's nearest atoms' distances, Å": {"P": [2.27, 2.3, 2.32], "Mo": [2.44, 2.44, 2.51, 2.51, 2.68, 2.69]}, "guest's Bader charge, e": -0.07, "guest's Bader volume, Å³": 12.4, "guest's moment, μB": 0.0, "relaxation volume, Å³": 18.6, "atoms around the guest (x y z from it, Å)": "P -2.09 0.88 0.00; P -0.28 -2.28 0.00; P 2.30 0.30 0.01; Mo -0.32 1.77 1.64; Mo -0.32 1.77 -1.65; Mo 1.46 -1.27 1.61; Mo 1.46 -1.26 -1.61; Mo -1.87 -1.10 1.58; Mo -1.87 -1.10 -1.58"}, "path": {"about": "Energies here are r²SCAN's with the quicker settings, over form A, which is the lowest with the final ones. These hops can be repeated without end, and each round advances the guest by 3.24 Å along [1 1 0] on average.", "forms": {"A": {"energy, eV": 0.0, "form": "The guest is on a site of P, 0.04 Å from its centre. An atom of P (2.5 Å from the guest) lies off the sites, 2.2 Å from an atom of Mo."}, "B": {"energy, eV": 0.56, "form": "The guest is on a site of P, 0.33 Å from its centre. An atom of P (2.2 Å from the guest) lies off the sites, 2.16 Å from an atom of P."}, "C": {"energy, eV": 0.73, "form": "The guest lies off the sites, 1.87 Å from the nearest."}}, "hops": [{"from": "A", "to": "B", "in which": "an atom of P moves 1.59 Å", "top, eV": 1.1}, {"from": "B", "to": "C", "in which": "an atom of P moves 1.75 Å and the guest moves 1.72 Å", "top, eV": 1.3}, {"from": "C", "to": "B", "in which": "an atom of P moves 1.75 Å and the guest moves 1.72 Å", "top, eV": 1.3}, {"from": "B", "to": "A", "in which": "an atom of P moves 1.59 Å", "top, eV": 1.1}]}, "run_times": ["r²SCAN relaxation of the perfect supercell, in our DFT code (128 atoms): 72 s on 16 vCPUs (AMD EPYC).", "r²SCAN single points at the full cutoff, on the fine mesh with a search for lower electronic states, and on the coarse mesh, in our DFT code (128 atoms): 1,116 s on 16 vCPUs (Intel Xeon).", "single points in PBEsol, RPBE, optB86b-vdW, in our DFT code (128 atoms): 131 s on 8 vCPUs (AMD EPYC).", "relaxations of a reference crystal or molecule in each functional, in our DFT code, 8 runs (1 to 8 atoms): 5 to 62 s each on 8 vCPUs (AMD EPYC).", "a search for forms and paths with the learned potential PET-OMat-S 1.0, which only proposes structures (129 atoms): 782 s on 8 vCPUs (AMD EPYC).", "a stretch of the search for the lowest path, which is many r²SCAN relaxations and elastic bands, in our DFT code (129 atoms): 115 s on one H100.", "r²SCAN single points at the full cutoff, on the fine mesh with a search for lower electronic states, and on the coarse mesh, in our DFT code, 5 runs (129 atoms): 34 to 49 s each on one H100.", "single points in PBEsol, RPBE, optB86b-vdW, in our DFT code (129 atoms): 29 s on one H100."]}